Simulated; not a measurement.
{"series": "Single impacts of Cl on bare Si(100), with buckled dimers (p(2×2)), along the normal, aimed at point 1 of an evenly scattered sequence", "what_changes": "the impact's energy", "about": "These values are gathered from the members' own records, and the series may have further members that aren't given here. A pair of members is compared in the methods that have both. The methods disagree on it if two put it in opposite orders, each by more than any stated margin, and it's otherwise too close to tell if one is within that margin. Signs are counted likewise. A percentage is null where the mean size is within the margin. Agreement between methods doesn't show that they're right.", "quantities": [{"quantity": "the share of its energy that the projectile takes away, in %", "methods_and_checks": ["Each value is from one trajectory of a neutral atom into a slab at rest, by Born–Oppenheimer dynamics in VASP in the functional that is named. It hasn't been checked against measurements. The periodic cells are small, which can change what leaves and the damage. Such cells were tested against much larger ones with Ar, on a learned potential. Where either cell lost an atom off its top, both lost as many in about 70%. The counts of broken bonds differed by 28% of their mean. Bonds are judged by distance."], "members": [{"member": "5 eV", "note": "In r²SCAN: The Cl stays, and once relaxed lies 1.6 Å above the host's top, bonded to 1 Si (2.08 Å). Nothing leaves within 257 fs. Once relaxed, the slab's remaining atoms are within 0.9 Å of their places, and no bond between them is broken or new.", "r²SCAN": 0.0}, {"member": "25 eV", "note": "In r²SCAN: The Cl stays, and once relaxed lies 1.0 Å above the host's top, bonded to 1 Si (2.10 Å). Nothing leaves within 418 fs. Once relaxed, atoms of the slab that have moved by over 1 Å: 3 Si (the deepest began 1.4 Å beneath the host's top). The furthest move is 2.81 Å. Bonds between its remaining atoms that are broken: 3 Si–Si. New ones: 3 Si–Si (2.39 to 2.49 Å). Its own record lists a doubt.", "r²SCAN": 0.0}]}, {"quantity": "the projectile's greatest depth beneath the host's highest atom, in Å", "methods_and_checks": ["Each value is from one trajectory of a neutral atom into a slab at rest, by Born–Oppenheimer dynamics in VASP in the functional that is named. It hasn't been checked against measurements."], "members": [{"member": "5 eV", "r²SCAN": 0.56}, {"member": "25 eV", "note": "Its own record lists a doubt.", "r²SCAN": 2.06}]}, {"quantity": "the greatest kinetic energy of any of the slab's atoms, in eV", "methods_and_checks": ["Each value is from one trajectory of a neutral atom into a slab at rest, by Born–Oppenheimer dynamics in VASP in the functional that is named. It hasn't been checked against measurements."], "members": [{"member": "5 eV", "r²SCAN": 2.95}, {"member": "25 eV", "note": "Its own record lists a doubt.", "r²SCAN": 8.73}]}, {"quantity": "the potential energy at the step with the greatest force on the projectile, in eV", "methods_and_checks": ["Single points in VASP on structures from one r²SCAN trajectory for each member, counted from the slab at rest and the projectile far away. All the methods share those structures, and what an impact leaves is partly chance, so their agreement doesn't make a jump between members a trend. No such energy has been checked against a measurement."], "members": [{"member": "5 eV", "r²SCAN": -0.26, "r²SCAN+rVV10": -0.39, "PBEsol": -0.69, "RPBE": 0.18}, {"member": "25 eV", "note": "Its own record lists a doubt.", "r²SCAN": 5.35, "r²SCAN+rVV10": 5.18, "PBEsol": 4.59, "RPBE": 5.91}], "agreement": {"margin": 0.2, "all methods": {"on_each_member's_sign": {"agree": 1, "disagree": 0, "too_close_to_tell": 1}, "on_each_pair's_order": {"agree": 1, "disagree": 0}}, "r²SCAN+rVV10 against r²SCAN": {"on_each_member's_sign": {"agree": 2, "disagree": 0}, "on_each_pair's_order": {"agree": 1, "disagree": 0}, "mean_difference": -0.15, "mean_absolute_difference_as_percent_of_the_mean_size": 5.3, "mean_absolute_difference_in_changes_between_members_as_percent_of_their_mean_size": 0.7}, "PBEsol against r²SCAN": {"on_each_member's_sign": {"agree": 2, "disagree": 0}, "on_each_pair's_order": {"agree": 1, "disagree": 0}, "mean_difference": -0.595, "mean_absolute_difference_as_percent_of_the_mean_size": 21.2, "mean_absolute_difference_in_changes_between_members_as_percent_of_their_mean_size": 5.9}, "RPBE against r²SCAN": {"on_each_member's_sign": {"agree": 1, "disagree": 0, "too_close_to_tell": 1}, "on_each_pair's_order": {"agree": 1, "disagree": 0}, "mean_difference": 0.5, "mean_absolute_difference_as_percent_of_the_mean_size": 17.8, "mean_absolute_difference_in_changes_between_members_as_percent_of_their_mean_size": 2.1}}}, {"quantity": "the lasting energy of the relaxed slab and of all that left it, in eV", "methods_and_checks": ["Single points in VASP on structures from one r²SCAN trajectory for each member, counted from the slab at rest and the projectile far away. All the methods share those structures, and what an impact leaves is partly chance, so their agreement doesn't make a jump between members a trend. No such energy has been checked against a measurement. The periodic cells are small, which can change what leaves and the damage. Such cells were tested against much larger ones with Ar, on a learned potential. Where either cell lost an atom off its top, both lost as many in about 70%. The counts of broken bonds differed by 28% of their mean. Bonds are judged by distance."], "members": [{"member": "5 eV", "note": "One k-point couples the damage to its periodic images, so each method's value includes +0.29 eV, by which a shifted 2×2 mesh changes r²SCAN's on the same structures.", "r²SCAN": -3.62, "r²SCAN+rVV10": -3.73, "PBEsol": -3.45, "RPBE": -2.78}, {"member": "25 eV", "note": "One k-point couples the damage to its periodic images, so each method's value includes +0.60 eV, by which a shifted 2×2 mesh changes r²SCAN's on the same structures. Its own record lists a doubt.", "r²SCAN": -0.36, "r²SCAN+rVV10": -0.52, "PBEsol": -0.88, "RPBE": -0.04}], "agreement": {"margin": 0.3, "all methods": {"on_each_member's_sign": {"agree": 1, "disagree": 0, "too_close_to_tell": 1}, "on_each_pair's_order": {"agree": 1, "disagree": 0}}, "r²SCAN+rVV10 against r²SCAN": {"on_each_member's_sign": {"agree": 2, "disagree": 0}, "on_each_pair's_order": {"agree": 1, "disagree": 0}, "mean_difference": -0.135, "mean_absolute_difference_as_percent_of_the_mean_size": 6.8, "mean_absolute_difference_in_changes_between_members_as_percent_of_their_mean_size": 1.5}, "PBEsol against r²SCAN": {"on_each_member's_sign": {"agree": 2, "disagree": 0}, "on_each_pair's_order": {"agree": 1, "disagree": 0}, "mean_difference": -0.175, "mean_absolute_difference_as_percent_of_the_mean_size": 17.3, "mean_absolute_difference_in_changes_between_members_as_percent_of_their_mean_size": 21.2}, "RPBE against r²SCAN": {"on_each_member's_sign": {"agree": 1, "disagree": 0, "too_close_to_tell": 1}, "on_each_pair's_order": {"agree": 1, "disagree": 0}, "mean_difference": 0.58, "mean_absolute_difference_as_percent_of_the_mean_size": 29.1, "mean_absolute_difference_in_changes_between_members_as_percent_of_their_mean_size": 16.0}}}]}